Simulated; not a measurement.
{"formula": "Fr3K2H5", "space_group": "C2/m", "property": "effective masses", "method": {"name": "r²SCAN+rVV10 without spin–orbit coupling or phonons, as the bare bands' conductivity masses, averaged over each edge's carriers at 300 K", "program": "The DFT code and BoltzTraP2 26.3.1", "known_error": "In our tests against HSE06 with spin–orbit coupling, r²SCAN's mean masses were 8% off for the electrons of 12 semiconductors and 13% off for the holes of nine, which were mostly too light."}, "notes": ["A carrier's mass is the harmonic mean over directions.", "The distance to the next band is the least at one k-point, among the states within 0.1 eV of the edge.", "Spin–orbit coupling on its heavy atoms can change the masses markedly.", "Coordinates of k are in the reciprocal axes of the conventional cell.", "The remaining notes are on the crystal's structure and ground state.", "Nearly all the compounds of Fr from which the hull is built are copies of like elements' compounds, so a missing competing phase is likelier than usual.", "The gap in r²SCAN+rVV10 is typically 20 to 30% too narrow, by our tests."], "caution": "Some of these results are doubtful; see the notes after them.", "values": {"electron_mass_mₑ": 0.46, "electron_masses_by_direction_mₑ": {"at 11° from c": 0.54, "across that direction": 0.43}, "electron_density_of_states_mass_mₑ": 0.83, "effective_density_of_conduction_states_at_300_K_per_cm3": 1.9e+19, "conduction_bottom_at": "zone-boundary point k = (0, 0, 0.5)", "distance_to_the_next_conduction_band_eV": 0.91, "hole_mass_mₑ": 0.77, "hole_masses_by_direction_mₑ": {"at 4° from c": 0.47, "along b": 0.99, "at 4° from the normal to the bc plane": 1.4}, "hole_density_of_states_mass_mₑ": 0.84, "effective_density_of_valence_states_at_300_K_per_cm3": 1.9e+19, "valence_top_at": "zone-boundary point k = (1, 0, −0.5)", "distance_to_the_next_valence_band_eV": 0.51}, "structure": {"cell": {"a": 14.224, "b": 4.32, "c": 10.677, "beta": 119.88}, "sites": [["Fr", "2a", 0, 0, 0], ["Fr", "4i", 0.2053, 0, 0.7951], ["K", "4i", 0.3971, 0, 0.5928], ["H", "2c", 0, 0, 0.5], ["H", "4i", 0.1957, 0, 0.3295], ["H", "4i", 0.4137, 0, 0.1274]], "relaxed_in": "r²SCAN+rVV10", "starting_structure": "a guess, made by putting other elements into another crystal's structure, with its cell estimated from like compounds, by learned potentials and a fit to DFT's volumes"}, "ground_state": {"method": "r²SCAN+rVV10", "program": "dft", "energy_above_hull_meV_per_atom": 24, "magnetic_order": "none"}, "notes_on_the_results": {"notes": ["HSE06 puts the conduction bottom at zone-boundary point k = (1, 0, −0.5), so the electrons' masses may differ from these."]}, "run_times": {"this_property": ["r²SCAN+rVV10 single point with band energies, 5 runs (10 atoms, 36 k-points): from 11 s (bands at 257 k-points) to 37 s (bands at 320 k-points) on 16 vCPUs, summing to 1.7 min.", "r²SCAN+rVV10 single point with band energies (10 atoms, 36 k-points, bands at 24 k-points): 47 s on 4 vCPUs (Intel Xeon).", "BoltzTraP2, band interpolation and Boltzmann transport (10 atoms, 3 bands, 566 irreducible k-points): 19 s on 4 vCPUs (AMD EPYC).", "Together these used 31 vCPU-minutes."]}}